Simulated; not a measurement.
{"formula": "Gd6IrCl11", "space_group": "C2/m", "property": "magnetic ground state among collinear orders", "method": {"name": "r²SCAN+rVV10", "program": "dft", "known_error": "On compounds whose moments are Gd's in our tests, it told rightly whether a magnet has a net moment or is an antiferromagnet in 74 of 88, and gave a net moment to 14 of the 68 antiferromagnets. Its competing phases and elements may have used any of our builds. Put on one zero, their energies agreed within 0.13 meV per atom in nine of ten, but about one magnetic run in fifty ended in another state."}, "notes": ["The moments are spins alone, and a site's is that within a sphere whose radius is about 0.4 of its atom's shortest bond.", "A label such as Gd1 counts that element's sites, in the structure's order.", "The values with spin–orbit coupling rest on a further run, with no atom moved and the spins started along c. All the others leave it out.", "With spin–orbit coupling a gap in r²SCAN+rVV10 is usually too narrow, so it needn't be nearer the real one than the gap without."], "caution": "Some of these results are doubtful; see the notes after them.", "structure": {"cell": {"a": 10.156, "b": 12.358, "c": 7.11, "beta": 95.04}, "sites": [["Gd", "4i", 0.1935, 0, 0.2427], ["Gd", "8j", 0.1392, 0.1544, 0.7725], ["Ir", "2a", 0, 0, 0], ["Cl", "2c", 0, 0, 0.5], ["Cl", "4i", 0.3111, 0, 0.6315], ["Cl", "8j", 0.1218, 0.2201, 0.3636], ["Cl", "8j", 0.1505, 0.3576, 0.9365]], "relaxed_in": "r²SCAN+rVV10", "starting_structure": "a guess, made by putting other elements into another crystal's structure, and relaxing or resizing it with learned potentials"}, "values": {"magnetic_order": "antiferromagnetic", "kind_of_order_is_decided_in_this_method": true, "net_moment_μB_per_formula_unit": 0.0, "site_moments_μB": {"Gd1": [6.94, -6.94], "Gd2": [7.02, -7.02]}, "with_spin_orbit": {"sizes_of_spin_moments_μB": {"Gd": 6.97}}, "without_it_on_the_same_k_points": {"sizes_of_spin_moments_μB": {"Gd": 6.99}}, "list_of_orders": [{"order": "spins opposed in all of the Gd2–Gd2 pairs at 3.82 Å, half of the Gd1–Gd2 pairs at 3.85 Å, all of the Gd2–Gd2 pairs at 4.45 Å, all at 4.48 Å, all of the Gd1–Gd1 pairs at 5.00 Å, all at 5.60 Å, none of the Gd2–Gd2 pairs at 5.60 Å and none at 5.97 Å", "energy_meV_per_magnetic_atom": -15.2}, {"order": "the ground state's order (spins opposed in all of the Gd2–Gd2 pairs at 3.82 Å, half of the Gd1–Gd2 pairs at 3.85 Å, none of the Gd2–Gd2 pairs at 4.45 Å, all at 4.48 Å, all of the Gd1–Gd1 pairs at 5.00 Å, all at 5.60 Å, all of the Gd2–Gd2 pairs at 5.60 Å and none at 5.97 Å)", "energy_meV_per_magnetic_atom": -15.0}, {"order": "spins opposed in none of the Gd2–Gd2 pairs at 3.82 Å, all of the Gd1–Gd2 pairs at 3.85 Å, none of the Gd2–Gd2 pairs at 4.45 Å, none at 4.48 Å, none of the Gd1–Gd1 pairs at 5.00 Å, none at 5.60 Å, none of the Gd2–Gd2 pairs at 5.60 Å and none at 5.97 Å", "energy_meV_per_magnetic_atom": -13.0}, {"order": "spins opposed in none of the Gd2–Gd2 pairs at 3.82 Å, all of the Gd1–Gd2 pairs at 3.85 Å, none of the Gd2–Gd2 pairs at 4.45 Å, none at 4.48 Å, none of the Gd1–Gd1 pairs at 5.00 Å, all at 5.60 Å, none of the Gd2–Gd2 pairs at 5.60 Å and all at 5.97 Å", "energy_meV_per_magnetic_atom": -12.2}, {"order": "parallel spins", "energy_meV_per_magnetic_atom": 0}]}, "ground_state": {"method": "r²SCAN+rVV10", "program": "dft", "energy_above_hull_meV_per_atom": 5}, "notes_on_the_results": {"notes": ["By their coarse meshes of k-points, the list's energies can be several meV off.", "Spins are opposed in all of the Gd2–Gd2 pairs at 3.82 Å and in half of the Gd1–Gd2 pairs at 3.85 Å. The pairs that Cl bridges at over 140° are Gd–Cl–Gd at 5.60 Å (180°), all opposed; and Gd–Cl–Gd at 5.97 Å (180°), all parallel.", "No state is clearly lower than this one, of those found from 27 collinear starts. The list's distances and energies, per Gd, are from rougher runs with fewer k-points, on the structure relaxed from parallel spins. With the full k-points, and relaxed only where that promised a gain, this state lies 15.0 meV per Gd below parallel spins. Relaxing this order promised next to no gain, so its structure is the one to which the parallel start relaxed. The list leaves out further states, from −12.7 up.", "At its size, the gap in r²SCAN+rVV10 is typically 20 to 40% too narrow, by our tests, and can be under half the real one."]}}